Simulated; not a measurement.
{"property": "segregation of a dopant, solute or vacancy to a planar fault", "host": "GaP", "host_structure": "zinc-blende", "fault": "coherent twin boundary on (1 1 1)", "guest": "In on a site of Ga, neutral", "series": ["Guests on sites of Ga at the coherent twin boundary on (1 1 1) in zinc-blende GaP"], "definition": "A segregation energy is that of the cell with the guest at a site, less that with it at the reference, 8.3 Å from the fault's middle. A negative one means that the fault binds the guest. The twin is a rotated one, which keeps the crystal's polarity. The record is for this charge alone, which needn't be the stable one.", "method": "r²SCAN in VASP 6.6.1, with plane waves and PAW, in a fixed periodic cell of 288 sites, in which the faults lie 19 Å apart and the guest 13.4 Å from its images. The learned potential PET-MAD, which knows no charge, relaxed 24 starts, with the guest or its neighbours pushed off each site. r²SCAN relaxed every atom, from each ideal site, shaken and without symmetry. It took the PAW files P, Ga and In_d, and our own optimiser moved the atoms. Any Bader charges are critic2's, on VASP's grid, and any moments are within the PAW spheres. The plane waves had a cutoff of 350 eV, with Gaussian smearing of 0.01 eV, and energies are taken to zero width. The k-mesh was 2×2×1, shifted off Γ. Each final structure was run with and without spin, unless it had closed shells and a gap of over 0.4 eV, and the lower state kept. HSE06 and PBEsol repeated the main sites as single points on r²SCAN's structures, at 350 and 350 eV. The structures were scaled by 1.001 for PBEsol, which brings the pure host to that functional's own volume. HSE06 began from r²SCAN's spin, at the one k-point (¼, ¼, ¼) and with a coarser grid for the orbitals, and its energies add r²SCAN's change from those to its own mesh and grid. There is no spin–orbit coupling, and no vibration or temperature. Neighbours are listed out to 2.89 Å, or to 1.22 times the nearest one's distance if that is more. The clean fault's and the perfect crystal's values are from smaller cells, with their own meshes and cutoffs.", "known_errors": "No segregation energy has been checked against a measurement. Wider or longer cells moved ten guests' energies by 0.003 eV (3%) on average, and at most by 0.019. A search with about three times the starts, and harder shakes, changed one of 32 cases drawn at random by over 0.01 eV: an interstitial H, by 0.08. None of those guests had a lone pair. Any checks and tests that are quoted were made in another program, our DFT code, on like cells. On 33 cases in semiconductors, the two programs' segregation energies differed on average by 0.005 eV (2%) in r²SCAN and 0.004 (2%) in HSE06, and at most by 0.04 of 1.5 eV.", "segregation_energy_on_the_site_nearest_the_fault's_middle_eV": {"r2SCAN": -0.028, "HSE06": -0.026, "PBEsol": -0.023}, "agreement": "The methods agree on the sign. They span 0.005, or 19% of their mean size.", "sites": [{"height_ang": -1.19, "segregation_energy_eV": {"r2SCAN": -0.028, "HSE06": -0.026, "PBEsol": -0.023}, "r2SCAN": {"without_the_guest": {"stacking": "hexagonal", "neighbours_ang": "3 P at 2.369, 1 P at 2.378"}, "neighbours_ang": "3 P at 2.505, 1 P at 2.513", "move_off_the_site_ang": 0.01, "bader_charge_e": 0.9, "gap_on_a_mesh_that_misses_the_band_edges_eV": 2.06}}, {"height_ang": 1.98, "segregation_energy_eV": {"r2SCAN": -0.013, "HSE06": -0.012, "PBEsol": -0.01}, "r2SCAN": {"without_the_guest": {"stacking": "cubic", "neighbours_ang": "4 P at 2.368"}, "neighbours_ang": "4 P at 2.505", "move_off_the_site_ang": 0.0, "bader_charge_e": 0.9, "gap_on_a_mesh_that_misses_the_band_edges_eV": 2.06}}, {"height_ang": -4.35, "segregation_energy_eV": {"r2SCAN": 0.001}, "r2SCAN": {"without_the_guest": {"stacking": "cubic", "neighbours_ang": "4 P at 2.367"}, "neighbours_ang": "4 P at 2.503", "move_off_the_site_ang": 0.0, "bader_charge_e": 0.9, "gap_on_a_mesh_that_misses_the_band_edges_eV": 2.06}}, {"height_ang": 5.13, "segregation_energy_eV": {"r2SCAN": 0.0}, "r2SCAN": {"without_the_guest": {"stacking": "cubic", "neighbours_ang": "4 P at 2.367"}, "neighbours_ang": "4 P at 2.503", "move_off_the_site_ang": 0.0, "bader_charge_e": 0.9, "gap_on_a_mesh_that_misses_the_band_edges_eV": 2.06}}, {"height_ang": -7.5, "segregation_energy_eV": {"r2SCAN": 0.0}, "r2SCAN": {"without_the_guest": {"stacking": "cubic", "neighbours_ang": "4 P at 2.367"}, "neighbours_ang": "4 P at 2.503", "move_off_the_site_ang": 0.0, "bader_charge_e": 0.9, "gap_on_a_mesh_that_misses_the_band_edges_eV": 2.06}}, {"height_ang": 8.29, "role": "the reference", "stands_at_eV": 0.0, "r2SCAN": {"without_the_guest": {"stacking": "cubic", "neighbours_ang": "4 P at 2.367"}, "neighbours_ang": "4 P at 2.503", "move_off_the_site_ang": 0.0, "bader_charge_e": 0.9, "gap_on_a_mesh_that_misses_the_band_edges_eV": 2.07}}], "change_in_the_fault's_energy_for_each_percent_of_those_sites_mJ_per_m2": {"about": "It's an estimate for dilute guests spread at random, with no segregation. One part sums the energies on the 4 atomic planes of Ga nearest the fault, and is uncertain by about 0.2, from the reference alone. The other is from the fault's own stress, as each per cent changes the lattice by +0.077%, taken as alike along all axes.", "r2SCAN": -0.2, "its_parts": {"from_the_sites": -0.5, "from_the_lattice": 0.3}}, "relaxation_volume_at_the_reference_from_the_cell's_pressure_r2SCAN_ang3": 9.4, "clean_fault_r2SCAN": {"energy_mJ_per_m2": 20.4, "expansion_along_the_normal_ang": 0.013, "volume_for_each_site_ang3": 20.43}, "perfect_crystal_r2SCAN": {"space_group": "F-43m (216)", "unstrained_cell_to_which_the_indices_refer": {"a_ang": 5.466, "b_ang": 5.466, "c_ang": 5.466, "alpha": 90.0, "beta": 90.0, "gamma": 90.0}, "bulk_modulus_at_fixed_shape_and_sites_GPa": 91, "unstrained_gap_on_its_own_denser_mesh_eV": 1.9}, "structures_r2SCAN": {"about": "The atoms are those nearest the guest, in Å from it, with z along the fault's normal.", "cell_ang": [[11.596, -6.695, 0.0], [0.0, 13.39, 0.0], [0.0, 0.0, 37.899]], "at_a_height_of_-1.19_ang": ["In 0.000 0.000 0.000", "P 2.042 1.179 -0.846", "P -2.042 1.179 -0.847", "P 0.000 -2.358 -0.847", "P 0.000 0.000 2.513", "Ga -3.901 0.006 -0.007", "Ga 1.956 3.376 -0.007", "Ga 3.902 0.006 -0.007", "Ga -1.946 -3.382 -0.007", "Ga 1.946 -3.382 -0.007", "Ga -1.955 3.376 -0.007", "Ga 1.953 1.128 -3.198", "Ga 1.951 1.126 3.199", "Ga 0.000 -2.253 3.199", "Ga -1.951 1.126 3.199", "Ga 0.000 -2.255 -3.199", "Ga -1.953 1.128 -3.199"], "at_the_reference": ["In 0.000 0.000 0.000", "P 2.042 1.180 -0.839", "P 0.000 -2.358 -0.839", "P -2.042 1.179 -0.838", "P 0.000 0.001 2.504", "Ga 3.901 0.004 -0.004", "Ga -1.947 -3.380 -0.004", "Ga 1.948 -3.379 -0.004", "Ga -3.901 0.003 -0.004", "Ga -1.953 3.377 -0.004", "Ga 1.953 3.377 -0.004", "Ga -1.950 -1.126 3.190", "Ga 1.951 -1.125 3.190", "Ga 0.000 2.253 3.190", "Ga 1.953 1.128 -3.191", "Ga 0.000 -2.256 -3.192", "Ga -1.953 1.128 -3.191"]}, "run_times": ["r²SCAN relaxation of the perfect crystal, in VASP (2 atoms): 101 s on 16 vCPUs (AMD EPYC).", "r²SCAN relaxation of a fault, with single points of it and of the perfect crystal, in VASP (24 atoms): 534 s on 32 vCPUs (AMD EPYC).", "a search of a guest's sites and forms on the learned potential PET-MAD (288 atoms): 120 s on 16 vCPUs (AMD EPYC).", "r²SCAN runs of the wide cell without a guest, in VASP, 2 runs (288 atoms): 1,028 to 5,786 s each on 32 vCPUs (AMD EPYC).", "r²SCAN relaxation and single point of a guest at one site, in VASP, 6 runs (288 atoms): 2,822 to 5,265 s each on 32 vCPUs (AMD EPYC, Intel Xeon).", "HSE06 single points on r²SCAN's structures, in VASP, 3 runs (288 atoms): 6,856 to 9,425 s each on 32 vCPUs (AMD EPYC).", "PBEsol search for the perfect crystal's volume, in VASP (2 atoms): 11 s on 16 vCPUs (AMD EPYC).", "PBEsol single points on r²SCAN's structures, in VASP, 3 runs (288 atoms): 594 to 745 s each on 32 vCPUs (AMD EPYC)."]}